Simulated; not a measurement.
{"film": "amorphous In–Ga oxide (In:Ga = 3:1)", "defect": "one H in an oxygen vacancy", "series": "Single H atoms in oxygen vacancies in amorphous In–Ga oxide (In:Ga = 3:1), from site to site", "method": "Plane-wave PAW DFT in our DFT code, at the one k-point (¼, ¼, ¼) and at the film's own fixed lattice. r²SCAN found the structures, with the middle of a smooth cutoff at 330 eV in the searches and then at 540 eV. HSE06, DD-PBE0 and HISS are single points at those structures, at 510 eV. DD-PBE0 has 1/ε∞ = 0.255 of exact exchange, by the film's calculated ε∞, and HISS is a double range-separated hybrid. An even number of electrons was relaxed without spin, and then tested for a lower magnetic state in r²SCAN, but in the hybrids only at saddles with a narrow gap. \"HSE06, relaxed\" is no single point, but has each structure converged again in HSE06. At each charge DFT relaxed starting structures about the site, and for a full shell that stayed there a learned potential proposed more. The lowest form at the site was taken, which needn't be the lowest in the cell. Where hops were searched, it then settled, step by step, into any lower minimum that it reaches with its electrons kept, either over less than 0.2 eV or, if that minimum is no hop away, by a way no higher than its lowest hop. Values are for the settled form unless they say otherwise. Only forms with the H on metal were searched, and a hydroxyl beside trapped electrons may lie lower. Further electrons count as the defect's if a metal within 4.2 Å of the H has a good share of them, so their trap may be a new bond beside it. Some starts at −1 moved metals or an O by 1 to 3 Å to make room for one, and how fast such a form arises is unknown. The learned potential followed up only the first round of those starts, and only where that gave a new or lower form. A hop moves an O or H by over 1.5 Å to another site, or changes what an H is bonded to. It keeps any trapped electrons at every minimum and saddle on its way, and in r²SCAN has a barrier back of at least 0.15 eV. Its barrier is r²SCAN's highest saddle over the start, with no zero-point energy or correction for images. Where it has several, those within 0.1 eV of that one were tested too, and some lower ones, as where its prefactor is large. Its rate adds the waiting time over any of them that lengthens the wait by a quarter or more in some method. An untested one may still be the slowest. A rate is along that one way, and counts no time in any minimum but the start. A hop's end may fall further. A single hop may be undone, so these aren't the activation energies of diffusion. Climbing-image nudged elastic bands (NEBs) ran towards the likeliest neighbouring minima. A saddle was sought at each hump, and any that converged was relaxed down both sides, until saddles, or NEBs with no hump, joined the two ends, or a few rounds had run. The lowest hops found are given, with each sort of end in turn. Rates are from harmonic transition-state theory with quantum modes and no thermal expansion, times Skodje and Truhlar's tunnelling factor for a parabolic barrier. A prefactor is one saddle's rate divided by exp(−barrier/kT), so it includes the zero-point energy, which the barrier leaves out. Every method's rate has r²SCAN's prefactor, in which any other mode within 15 cm⁻¹ of zero counts as 15. The modes are the whole cell's, at the lower cutoff. Structures and charges are r²SCAN's. In, Ga and Zn count as bonded to O within 2.65, 2.35 and 2.5 Å, and to H within 2.45, 2.2 and 2.25. A bond to O is broken or made if it passes that by 0.15 Å on both sides. Coordinates are in Å from the O, the vacant site, the H or the middle of two H.", "film's_making": "The film is modelled by 8 cubic, periodic and stoichiometric cells of 180 atoms, with no surface and no hydrogen of their own. A learned potential cooled each from a melt, at 10 K/ps from 1,900 to 700 K, at no pressure. r²SCAN relaxed the cells to zero pressure, though a cube keeps a shear stress of about 1 GPa, and aged them: it put a vacancy (neutral, and +2) or a proton at each O, or a hydride beside each metal atom, relaxed, undid that and relaxed again, and kept any form that was over 0.04 eV lower with no O–O or metal–metal bond. A wider search can still find lower ones. A sputtered or ALD film isn't made so, and its structure may differ.", "known_errors": "At 34 sites r²SCAN's search was repeated with twice the effort and another seed. Of their 50 lowest barriers, 37 stayed within 0.05 eV. The rest moved by a median of 24%, and three several-fold, mostly as the defect began in another form. At the full cutoff and with opposite finite differences, 12 hops' r²SCAN prefactors moved by 0.08 of a decade (root mean square; 20%), but the harmonic approximation itself wasn't tested. Converged again in cells eight times as large, in r²SCAN at the lower cutoff, 61 barriers moved by 0.10 eV (root mean square; 12% of their mean), and most where the defect rearranges the film widely. Nine more had saddles whose filled level lay over r²SCAN's conduction edge or within 0.3 eV of it, and at least four of those ionised. Even with their electrons kept at the defect, the nine fell by 25% on average (17% in HSE06 at those structures), and two by over 75%. At the same structures, 31 r²SCAN barriers differed in VASP by 0.05 eV (root mean square; 6%). Against the RPA at the same structures, 36 barriers of defects with H were on average 12% lower in r²SCAN, and 7 to 8% in HSE06 and DD-PBE0, while HISS's scattered by 12%. For 24 of bare vacancies, the root mean square difference was 5% in HSE06 and DD-PBE0, 10% in r²SCAN and 14% in HISS.", "lab_check": "We found no measured barrier or rate that is known to be this defect's, so these values are unchecked. Models of films' anneals and transistors' drift that were built on like calculations have missed their tests against measurements.", "cell": {"atoms": "In54 Ga18 O108", "side_Å": 13.36, "film's_density_g/cm³": 6.51}, "site": "cell 2, site 76 (InGa2), an O that was chosen at random, apart from its cell's others", "charges": [{"charge": "+1", "start": {"vacant_O_site_in_the_perfect_film": {"its_metals_(and_how_many_O_each_has)": "Ga at 1.81 Å (4 O), Ga at 1.99 Å (5 O), In at 2.10 Å (6 O)", "Bader_charge_e": -1.3, "electron's_potential_energy_over_the_mean_at_O_eV": -0.08}, "hydrogen_is": "H on metal", "hydrogen": [{"nearest_O_Å": 2.749, "its_metals": "Ga at 1.62 Å (3 O), In at 2.01 Å (5 O)", "Bader_charge_e": -0.45}]}, "search": "36 relaxations at neighbouring places, 23 NEBs and 30 saddles", "ionising": "It can give electrons to the conduction band, as it becomes a hydroxyl. In r²SCAN the lowest such way found has its top 1.25 eV over the start. That is only an upper bound, and has no rate, since the band lies well over its true edge at this k-point.", "hops": [{"hop": "from H on metal to a hydroxyl", "saddles_on_the_way": 2, "H_moves_Å": [2.21], "film's_change": {"furthest_move": "In by 1.00 Å", "move_over_0.5_Å": "3 In, 5 O and 1 Ga", "bonds_broken": "6 In–O and 2 Ga–O", "bonds_made": "3 In–O and 1 Ga–O"}, "saddle": {"its_unstable_mode_moves_most": "H", "hydrogen": [{"nearest_O_Å": 1.537, "its_metals": "Ga at 1.82 Å (3 O), In at 2.01 Å (4 O)", "Bader_charge_e": -0.12}], "atoms_within_3.5_Å_of_the_moving_H_xyz": "H 0.00 0.00 0.00; O 0.13 1.25 0.89; Ga 0.01 -1.73 0.59; In 0.43 -0.21 -1.95; O -1.09 -1.19 2.04; O 1.71 -1.78 1.21; O 0.60 1.97 -1.92; O -2.80 0.44 -0.11; In -0.09 0.44 2.89; In 1.65 2.60 -0.05; O 2.91 0.97 -0.55; In -1.45 2.61 0.96; O -1.40 0.62 -2.92; Ga -2.73 -0.14 -1.87; In 3.15 -0.17 1.14", "imaginary_wavenumber_cm⁻¹": 1076}, "end": {"hydrogen_is": "a hydroxyl", "hydrogen": [{"nearest_O_Å": 0.977, "next_O_Å": 2.6, "between_those_O_Å": 2.92, "nearest_O's_metals": "In at 2.13 Å (5 O), In at 2.26 Å (5 O), In at 2.30 Å (6 O)", "Bader_charge_e": 0.54}], "trapped_electrons": {"of_the_highest_filled_level": "Ga with 3 O has 16% (and gains 0.64 e), In with 4 O has 13% (and gains 0.54 e)", "closest_of_those_metals": "Ga–In at 2.73 Å, against 3.31 in the perfect film"}}, "end_over_the_start_eV": {"r²SCAN": -0.24, "HSE06": -0.43, "DD-PBE0": -0.43, "HISS": -0.4, "HSE06, relaxed": -0.37}, "barrier_eV": {"r²SCAN": 0.83, "HSE06": 0.76, "DD-PBE0": 0.77, "HISS": 0.85, "HSE06, relaxed": 0.82}, "barrier's_range_across_methods": {"eV": 0.09, "percent_of_their_mean": 12}, "zero-point_change_eV": -0.04, "rates": {"100 °C": {"prefactor_THz": 23.0, "log10_of_the_rate_per_second": {"r²SCAN": 2.2, "HSE06": 3.1, "DD-PBE0": 3.0, "HISS": 1.9, "HSE06, relaxed": 2.3}, "range_in_decades": 1.3, "H's_rate_over_D's": 3.0}, "250 °C": {"prefactor_THz": 11.0, "log10_of_the_rate_per_second": {"r²SCAN": 5.1, "HSE06": 5.8, "DD-PBE0": 5.6, "HISS": 4.8, "HSE06, relaxed": 5.2}, "range_in_decades": 0.9, "H's_rate_over_D's": 2.1}, "400 °C": {"prefactor_THz": 8.2, "log10_of_the_rate_per_second": {"r²SCAN": 6.7, "HSE06": 7.2, "DD-PBE0": 7.2, "HISS": 6.5, "HSE06, relaxed": 6.8}, "range_in_decades": 0.7, "H's_rate_over_D's": 1.8}}}, {"hop": "H moves among the metals", "saddles_on_the_way": 2, "H_moves_Å": [3.09], "film's_change": {"furthest_move": "O by 2.89 Å", "move_over_0.5_Å": "1 O and 1 Ga", "bonds_broken": "2 In–O", "bonds_made": "2 In–O and 1 Ga–O"}, "saddle": {"its_unstable_mode_moves_most": "O", "hydrogen": [{"nearest_O_Å": 2.254, "its_metals": "Ga at 1.54 Å (3 O)", "Bader_charge_e": -0.38}], "moving_O's_metals": "Ga at 1.78 Å (3 O), In at 2.03 Å (6 O)", "atoms_within_3.5_Å_of_the_moving_O_xyz": "O 0.00 0.00 0.00; Ga -1.58 -0.54 0.63; In 0.26 1.64 -1.16; O -0.40 2.76 1.07; H -2.94 -0.60 -0.09; O -1.51 -2.33 1.21; O -1.92 0.13 2.37; O 1.72 0.92 -2.56; Ga -1.39 -1.73 -2.40; O 3.24 -0.42 0.23; O -0.28 -2.89 -1.55; O 2.23 2.42 -0.25; O -0.71 -0.27 -3.22; Ga -0.31 -3.30 0.30; In 2.73 1.38 1.49; O 1.49 -3.09 0.59; In -0.71 1.75 2.93", "imaginary_wavenumber_cm⁻¹": 96}, "end": {"hydrogen_is": "H on metal", "hydrogen": [{"nearest_O_Å": 2.504, "its_metals": "Ga at 1.55 Å (3 O), In at 2.43 Å (5 O)", "Bader_charge_e": -0.41}]}, "end_over_the_start_eV": {"r²SCAN": 0.23, "HSE06": 0.37, "DD-PBE0": 0.37, "HISS": 0.55, "HSE06, relaxed": 0.43}, "barrier_eV": {"r²SCAN": 0.87, "HSE06": 0.97, "DD-PBE0": 0.97, "HISS": 1.14, "HSE06, relaxed": 1.04}, "barrier's_range_across_methods": {"eV": 0.26, "percent_of_their_mean": 26}, "zero-point_change_eV": -0.04, "rates": {"100 °C": {"prefactor_THz": 8.2, "log10_of_the_rate_per_second": {"r²SCAN": 1.1, "HSE06": -0.2, "DD-PBE0": -0.2, "HISS": -2.5, "HSE06, relaxed": -1.1}, "range_in_decades": 3.6, "H's_rate_over_D's": 1.0}, "250 °C": {"prefactor_THz": 7.5, "log10_of_the_rate_per_second": {"r²SCAN": 4.4, "HSE06": 3.5, "DD-PBE0": 3.5, "HISS": 1.9, "HSE06, relaxed": 2.9}, "range_in_decades": 2.5, "H's_rate_over_D's": 1.0}, "400 °C": {"prefactor_THz": 7.3, "log10_of_the_rate_per_second": {"r²SCAN": 6.3, "HSE06": 5.6, "DD-PBE0": 5.6, "HISS": 4.3, "HSE06, relaxed": 5.1}, "range_in_decades": 2.0, "H's_rate_over_D's": 1.0}}}, {"hop": "from H on metal to a hydroxyl", "saddles_on_the_way": 1, "H_moves_Å": [2.29], "film's_change": {"furthest_move": "Ga by 0.49 Å", "bonds_made": "1 Ga–O"}, "saddle": {"its_unstable_mode_moves_most": "H", "hydrogen": [{"nearest_O_Å": 1.51, "its_metals": "Ga at 1.97 Å (3 O), In at 2.17 Å (5 O)", "Bader_charge_e": -0.04}], "atoms_within_3.5_Å_of_the_moving_H_xyz": "H 0.00 0.00 0.00; O -0.10 -0.33 -1.47; Ga 0.04 -0.27 1.95; In 0.94 1.92 0.35; Ga -1.04 -1.99 -0.95; O -0.86 2.32 -0.91; O -2.51 -0.42 -0.80; O 2.36 0.98 -0.98; Ga -2.34 1.41 -0.30; O 0.43 -2.89 -0.28; O -0.72 -1.99 2.22; In 1.45 0.71 -2.77; O 1.71 -0.09 2.74; In -1.58 -0.06 -3.12", "imaginary_wavenumber_cm⁻¹": 1334}, "end": {"hydrogen_is": "a hydroxyl", "hydrogen": [{"nearest_O_Å": 0.984, "next_O_Å": 1.69, "between_those_O_Å": 2.66, "nearest_O's_metals": "In at 2.14 Å (6 O), Ga at 2.20 Å (5 O), In at 2.33 Å (6 O)", "Bader_charge_e": 0.59}], "trapped_electrons": {"of_the_highest_filled_level": "Ga with 3 O has 20% (and gains 0.64 e), In with 5 O has 15% (and gains 0.50 e)", "closest_of_those_metals": "Ga–In at 2.68 Å, against 3.31 in the perfect film"}}, "end_over_the_start_eV": {"r²SCAN": -0.47, "HSE06": -0.54, "DD-PBE0": -0.53, "HISS": -0.36, "HSE06, relaxed": -0.55}, "barrier_eV": {"r²SCAN": 1.06, "HSE06": 1.15, "DD-PBE0": 1.17, "HISS": 1.48, "HSE06, relaxed": 1.22}, "barrier's_range_across_methods": {"eV": 0.42, "percent_of_their_mean": 34}, "zero-point_change_eV": -0.11, "rates": {"100 °C": {"prefactor_THz": 580.0, "log10_of_the_rate_per_second": {"r²SCAN": 0.4, "HSE06": -0.8, "DD-PBE0": -1.1, "HISS": -5.2, "HSE06, relaxed": -1.8}, "range_in_decades": 5.7, "H's_rate_over_D's": 5.0}, "250 °C": {"prefactor_THz": 130.0, "log10_of_the_rate_per_second": {"r²SCAN": 3.9, "HSE06": 3.0, "DD-PBE0": 2.8, "HISS": -0.1, "HSE06, relaxed": 2.3}, "range_in_decades": 4.0, "H's_rate_over_D's": 2.4}, "400 °C": {"prefactor_THz": 74.0, "log10_of_the_rate_per_second": {"r²SCAN": 5.9, "HSE06": 5.2, "DD-PBE0": 5.1, "HISS": 2.8, "HSE06, relaxed": 4.7}, "range_in_decades": 3.1, "H's_rate_over_D's": 1.9}}}], "notes": ["The search also has a saddle that r²SCAN converged from a structure to which HSE06 had carried a higher one."]}], "note_on_the_runs": "A run of rough relaxations has up to four, with the time of all and the steps of the longest.", "run_times": ["rough r²SCAN relaxations of a search, in our DFT code, 9 runs (180 atoms): 300 to 559 s each on 8 vCPUs (AMD EPYC, Intel Xeon).", "rough r²SCAN bands, with their saddles and descents, in our DFT code, 23 runs (180 atoms): 324 to 2,712 s each on 8 vCPUs (AMD EPYC, Intel Xeon).", "r²SCAN saddle search and single point, in our DFT code, 5 runs (180 atoms): 235 to 612 s each on 8 vCPUs (AMD EPYC, Intel Xeon).", "HSE06 saddle search and single point, in our DFT code, 4 runs (180 atoms): 32 to 98 s each on one H100.", "a rough r²SCAN saddle and its descents, in our DFT code (180 atoms): 454 s on 4 vCPUs (AMD EPYC).", "single points in HSE06, DD-PBE0, HISS, with the search for lower states, in our DFT code, 6 runs (180 atoms): 41 to 75 s each on one H100.", "r²SCAN relaxation and single point, in our DFT code, 3 runs (180 atoms): 172 to 198 s each on 8 vCPUs (AMD EPYC).", "HSE06 relaxation and single point, in our DFT code, 3 runs (180 atoms): 25 to 40 s each on one H100.", "the whole cell's rough r²SCAN force constants, by finite differences, in our DFT code, 4 runs (180 atoms): 215 to 222 s each on one H100."]}